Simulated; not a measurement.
{"series": "Wet etching by HO₂⁻, as an oxidant, with 4 further water molecules: Si(SiH₃)–SiH₃, with H or OH on the centre", "what_changes": "the number of OH groups on the centre", "about": "These values are gathered from the members' own records, and the series may have further members that aren't given here. A pair of members is compared in the methods that have both. The methods disagree on it if two put it in opposite orders, each by more than any stated margin, and it's otherwise too close to tell if one is within that margin. Signs are counted likewise. A percentage is null where the mean size is within the margin. Agreement between methods doesn't show that they're right.", "quantities": [{"quantity": "the free-energy barrier at 25 °C, in kJ/mol, as the largest rise from the separate reactants, their complex or an intermediate", "methods_and_checks": ["Each cluster is a free molecule, whose name gives the bond that breaks after a dash, or as atoms 1 and 2 of its SMILES, and one step's rate isn't a film's etch rate. The functionals' values are def2-TZVPD single points by PySCF 2.15.1, in SMD water unless another continuum is named, on B3LYP-D4's structures, which a learned potential proposed, and with B3LYP-D4's vibrations. Any CCSD(T) is Psi4 1.11's DLPNO, with MP2's correction to the basis limit and ωB97M-V's solvation. The separate reactants are the cluster alone, and the etchant with its waters, each at 1 mol/L but for water, which is pure. Every method's barrier is along the path whose top is the lowest found by ωB97M-V, though it may start from a minimum beside that path, and every method's highest free energy is on that same path, which needn't be the lowest by the other methods. These calculations missed their check against measurements. ωB97M-V's barriers are 13 kJ/mol (17%) off on average for molecules in water, and order 49 of 53 clearly different pairs rightly, but its differences are about as far off as the measured ones are large. Against films' etch rates it's 27 kJ/mol (30%) off for Si, Ge and their compounds, and 44 (54%) too low for metals' oxides. It orders only 24 of 35 clear pairs of films rightly, and wrongly makes nitride faster than silica in dilute HF, and Ge slower than Si in H₂O₂.", "In our oxidations by peroxides, ωB97M-V is on average 14 kJ/mol (about 12% of the barrier) above CCSD(T) at 100 highest saddles whose O–O is over 1.7 Å, by up to 49, but on average level with it at 292 shorter ones. So a barrier with a long O–O is probably too high, and its choice between two mechanisms with unlike O–O lengths is unreliable.", "The products' complex is the lowest oxidised form that was found, which may lie further steps beyond the last saddle."], "members": [{"member": "SiH₂(SiH₃)–SiH₃", "note": "Oxidation in several steps.", "ωB97M-V": 70.7, "PBE0-D3(BJ)": 65.7, "r²SCAN-D4": 49.2, "LC-ωPBE-D3(BJ)": 94.6, "CCSD(T)": 66.2, "ωB97M-V in C-PCM": 63.6}, {"member": "Si(SiH₃)(OH)₂–SiH₃", "note": "Oxidation in several steps.", "ωB97M-V": 31.4, "PBE0-D3(BJ)": 42.0, "r²SCAN-D4": 34.9, "LC-ωPBE-D3(BJ)": 59.3, "ωB97M-V in C-PCM": 28.6}], "agreement": {"margin": 4.0, "all methods": {"on_each_member's_sign": {"agree": 2, "disagree": 0}, "on_each_pair's_order": {"agree": 1, "disagree": 0}}, "PBE0-D3(BJ) against ωB97M-V": {"on_each_member's_sign": {"agree": 2, "disagree": 0}, "on_each_pair's_order": {"agree": 1, "disagree": 0}, "mean_difference": 2.8, "mean_absolute_difference_as_percent_of_the_mean_size": 15.3, "mean_absolute_difference_in_changes_between_members_as_percent_of_their_mean_size": 39.7}, "r²SCAN-D4 against ωB97M-V": {"on_each_member's_sign": {"agree": 2, "disagree": 0}, "on_each_pair's_order": {"agree": 1, "disagree": 0}, "mean_difference": -9.0, "mean_absolute_difference_as_percent_of_the_mean_size": 24.5, "mean_absolute_difference_in_changes_between_members_as_percent_of_their_mean_size": 63.6}, "LC-ωPBE-D3(BJ) against ωB97M-V": {"on_each_member's_sign": {"agree": 2, "disagree": 0}, "on_each_pair's_order": {"agree": 1, "disagree": 0}, "mean_difference": 25.9, "mean_absolute_difference_as_percent_of_the_mean_size": 50.7, "mean_absolute_difference_in_changes_between_members_as_percent_of_their_mean_size": 10.2}, "ωB97M-V in C-PCM against ωB97M-V": {"on_each_member's_sign": {"agree": 2, "disagree": 0}, "on_each_pair's_order": {"agree": 1, "disagree": 0}, "mean_difference": -4.95, "mean_absolute_difference_as_percent_of_the_mean_size": 9.7, "mean_absolute_difference_in_changes_between_members_as_percent_of_their_mean_size": 10.9}}}, {"quantity": "the path's highest free energy above the separate reactants at 25 °C, in kJ/mol", "methods_and_checks": ["Each cluster is a free molecule, whose name gives the bond that breaks after a dash, or as atoms 1 and 2 of its SMILES, and one step's rate isn't a film's etch rate. The functionals' values are def2-TZVPD single points by PySCF 2.15.1, in SMD water unless another continuum is named, on B3LYP-D4's structures, which a learned potential proposed, and with B3LYP-D4's vibrations. Any CCSD(T) is Psi4 1.11's DLPNO, with MP2's correction to the basis limit and ωB97M-V's solvation. The separate reactants are the cluster alone, and the etchant with its waters, each at 1 mol/L but for water, which is pure. Every method's barrier is along the path whose top is the lowest found by ωB97M-V, though it may start from a minimum beside that path, and every method's highest free energy is on that same path, which needn't be the lowest by the other methods. These calculations missed their check against measurements. ωB97M-V's barriers are 13 kJ/mol (17%) off on average for molecules in water, and order 49 of 53 clearly different pairs rightly, but its differences are about as far off as the measured ones are large. Against films' etch rates it's 27 kJ/mol (30%) off for Si, Ge and their compounds, and 44 (54%) too low for metals' oxides. It orders only 24 of 35 clear pairs of films rightly, and wrongly makes nitride faster than silica in dilute HF, and Ge slower than Si in H₂O₂.", "In our oxidations by peroxides, ωB97M-V is on average 14 kJ/mol (about 12% of the barrier) above CCSD(T) at 100 highest saddles whose O–O is over 1.7 Å, by up to 49, but on average level with it at 292 shorter ones. So a barrier with a long O–O is probably too high, and its choice between two mechanisms with unlike O–O lengths is unreliable.", "The products' complex is the lowest oxidised form that was found, which may lie further steps beyond the last saddle."], "members": [{"member": "SiH₂(SiH₃)–SiH₃", "ωB97M-V": 70.7, "PBE0-D3(BJ)": 65.7, "r²SCAN-D4": 49.2, "LC-ωPBE-D3(BJ)": 94.6, "CCSD(T)": 66.2, "ωB97M-V in C-PCM": 63.6}, {"member": "Si(SiH₃)(OH)₂–SiH₃", "ωB97M-V": 31.4, "PBE0-D3(BJ)": 34.6, "r²SCAN-D4": 27.4, "LC-ωPBE-D3(BJ)": 59.3, "ωB97M-V in C-PCM": 21.7}], "agreement": {"margin": 4.0, "all methods": {"on_each_member's_sign": {"agree": 2, "disagree": 0}, "on_each_pair's_order": {"agree": 1, "disagree": 0}}, "PBE0-D3(BJ) against ωB97M-V": {"on_each_member's_sign": {"agree": 2, "disagree": 0}, "on_each_pair's_order": {"agree": 1, "disagree": 0}, "mean_difference": -0.9, "mean_absolute_difference_as_percent_of_the_mean_size": 8.0, "mean_absolute_difference_in_changes_between_members_as_percent_of_their_mean_size": 20.9}, "r²SCAN-D4 against ωB97M-V": {"on_each_member's_sign": {"agree": 2, "disagree": 0}, "on_each_pair's_order": {"agree": 1, "disagree": 0}, "mean_difference": -12.8, "mean_absolute_difference_as_percent_of_the_mean_size": 25.0, "mean_absolute_difference_in_changes_between_members_as_percent_of_their_mean_size": 44.5}, "LC-ωPBE-D3(BJ) against ωB97M-V": {"on_each_member's_sign": {"agree": 2, "disagree": 0}, "on_each_pair's_order": {"agree": 1, "disagree": 0}, "mean_difference": 25.9, "mean_absolute_difference_as_percent_of_the_mean_size": 50.7, "mean_absolute_difference_in_changes_between_members_as_percent_of_their_mean_size": 10.2}, "ωB97M-V in C-PCM against ωB97M-V": {"on_each_member's_sign": {"agree": 2, "disagree": 0}, "on_each_pair's_order": {"agree": 1, "disagree": 0}, "mean_difference": -8.4, "mean_absolute_difference_as_percent_of_the_mean_size": 16.5, "mean_absolute_difference_in_changes_between_members_as_percent_of_their_mean_size": 6.6}}}]}